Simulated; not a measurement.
{"series": "Single impacts of Xe at 25 eV on a monolayer of WSe₂, along the normal", "what_changes": "the aim", "about": "These values are gathered from the members' own records, and the series may have further members that aren't given here. A pair of members is compared in the methods that have both. The methods disagree on it if two put it in opposite orders, each by more than any stated margin, and it's otherwise too close to tell if one is within that margin. Signs are counted likewise. A percentage is null where the mean size is within the margin. Agreement between methods doesn't show that they're right.", "quantities": [{"quantity": "the share of its energy that the projectile takes away, in %", "methods_and_checks": ["Each value is from one trajectory of a neutral atom into a slab at rest, by Born–Oppenheimer dynamics in VASP in the functional that is named. It hasn't been checked against measurements. The periodic cells are small, which can change what leaves and the damage. Such cells were tested against much larger ones with Ar, on a learned potential. Where either cell lost an atom off its top, both lost as many in about 70%. The counts of broken bonds differed by 28% of their mean. Bonds are judged by distance."], "members": [{"member": "a point 0.1 Å from the highest W atom", "note": "In r²SCAN: The Xe is reflected, and keeps 3.95 eV (15.8% of its energy). Nothing else leaves within 360 fs. No bond is left broken or new.", "r²SCAN": 15.8}, {"member": "point 1 of an evenly scattered sequence", "note": "In r²SCAN: The Xe is reflected, and keeps 1.96 eV (7.8% of its energy). Nothing else leaves within 563 fs. Once relaxed, atoms of the slab that have moved by over 1 Å: 2 Se (the deepest began 3.3 Å beneath the host's top). The furthest move is 2.28 Å. Bonds between its remaining atoms that are broken: 2 W–Se. New ones: 1 Se–Se (2.41 Å). Its own record lists a doubt.", "r²SCAN": 7.8}]}, {"quantity": "the projectile's greatest depth beneath the host's highest atom, in Å", "methods_and_checks": ["Each value is from one trajectory of a neutral atom into a slab at rest, by Born–Oppenheimer dynamics in VASP in the functional that is named. It hasn't been checked against measurements."], "members": [{"member": "a point 0.1 Å from the highest W atom", "r²SCAN": -0.55}, {"member": "point 1 of an evenly scattered sequence", "note": "Its own record lists a doubt.", "r²SCAN": -1.02}]}, {"quantity": "the greatest kinetic energy of any of the slab's atoms, in eV", "methods_and_checks": ["Each value is from one trajectory of a neutral atom into a slab at rest, by Born–Oppenheimer dynamics in VASP in the functional that is named. It hasn't been checked against measurements."], "members": [{"member": "a point 0.1 Å from the highest W atom", "r²SCAN": 2.59}, {"member": "point 1 of an evenly scattered sequence", "note": "Its own record lists a doubt.", "r²SCAN": 8.71}]}, {"quantity": "the potential energy at the step with the greatest force on the projectile, in eV", "methods_and_checks": ["Single points in VASP on structures from one r²SCAN trajectory for each member, counted from the slab at rest and the projectile far away. All the methods share those structures, and what an impact leaves is partly chance, so their agreement doesn't make a jump between members a trend. No such energy has been checked against a measurement."], "members": [{"member": "a point 0.1 Å from the highest W atom", "r²SCAN": 14.75, "r²SCAN+rVV10": 14.46, "PBEsol": 13.3, "RPBE": 15.06}, {"member": "point 1 of an evenly scattered sequence", "note": "Its own record lists a doubt.", "r²SCAN": 11.11, "r²SCAN+rVV10": 10.85, "PBEsol": 10.3, "RPBE": 11.62}], "agreement": {"margin": 0.2, "all methods": {"on_each_member's_sign": {"agree": 2, "disagree": 0}, "on_each_pair's_order": {"agree": 1, "disagree": 0}}, "r²SCAN+rVV10 against r²SCAN": {"on_each_member's_sign": {"agree": 2, "disagree": 0}, "on_each_pair's_order": {"agree": 1, "disagree": 0}, "mean_difference": -0.275, "mean_absolute_difference_as_percent_of_the_mean_size": 2.1, "mean_absolute_difference_in_changes_between_members_as_percent_of_their_mean_size": 0.8}, "PBEsol against r²SCAN": {"on_each_member's_sign": {"agree": 2, "disagree": 0}, "on_each_pair's_order": {"agree": 1, "disagree": 0}, "mean_difference": -1.13, "mean_absolute_difference_as_percent_of_the_mean_size": 8.7, "mean_absolute_difference_in_changes_between_members_as_percent_of_their_mean_size": 17.6}, "RPBE against r²SCAN": {"on_each_member's_sign": {"agree": 2, "disagree": 0}, "on_each_pair's_order": {"agree": 1, "disagree": 0}, "mean_difference": 0.41, "mean_absolute_difference_as_percent_of_the_mean_size": 3.2, "mean_absolute_difference_in_changes_between_members_as_percent_of_their_mean_size": 5.5}}}]}